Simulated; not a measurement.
{"material": "amorphous Si₇₈Al₈La₈Ti₆ oxide", "family": "silicate, aluminate and oxynitride glasses", "design": {"Al": 8, "Mg": 0, "Sr": 0, "La": 8, "Y": 0, "Sc": 0, "Ta": 0, "Ti": 6, "nitrogen": 0}, "nominal_atomic_percent": {"Si": 26.71, "Al": 2.74, "La": 2.74, "Ti": 2.06, "O": 65.75}, "method": "One small cell of this glass, which a learned potential quenched from the melt. r²SCAN in the DFT code relaxed the atoms without spin, in a cell whose volume the potential had set, and HSE06 was run on the result. A gap lies between a cell's highest filled and lowest empty levels at Γ, so tail and defect states count. The formation energy is from the elements' crystals and O₂ and N₂ molecules, with no correction. The quench is many orders of magnitude faster than any real melt's, and the glass has no hydrogen or pores, so a deposited film may be denser or lighter. This composition may crystallise or unmix when it is really melted.", "check_against_measurements": "None of these values has been checked against measurements.", "atoms_in_the_cell": {"Al": 2, "La": 2, "O": 52, "Si": 21, "Ti": 2}, "shows_crystalline_order": false, "formation_energy_ev_per_atom": -3.011, "r2scan_gap_ev": 3.798, "hse06_gap_ev": 5.107, "relaxation": {"converged": true, "steps": 9, "energy_change_ev": -0.123, "largest_force_left_ev_per_angstrom": 0.047}, "structure_from_the_learned_potential": {"cubic_cell_side_angstrom": 10.598, "positions_angstrom": {"Al": [[6.225, 5.864, 7.305], [3.426, 7.821, 7.278]], "La": [[9.171, 10.527, 0.933], [6.907, 7.724, 2.453]], "O": [[7.196, 2.092, 2.141], [2.378, 2.09, 3.085], [6.311, 4.312, 3.288], [4.386, 5.834, 3.682], [6.848, 9.619, 6.736], [2.901, 4.871, 1.659], [0.362, 5.129, 5.99], [0.596, 8.154, 0.078], [2.951, 9.152, 0.187], [10.486, 5.915, 1.394], [8.914, 8.077, 1.255], [2.986, 7.452, 2.186], [1.263, 9.72, 6.075], [0.839, 10.349, 9.469], [5.397, 0.801, 0.627], [8.132, 6.132, 7.293], [7.826, 0.765, 5.058], [1.112, 2.339, 9.249], [2.382, 0.806, 7.608], [10.287, 1.091, 7.397], [10.056, 3.533, 0.285], [7.3, 8.579, 4.44], [7.073, 10.139, 2.202], [5.812, 2.225, 9.143], [5.588, 10.039, 8.947], [9.369, 9.668, 5.668], [4.01, 3.961, 10.011], [0.234, 3.605, 2.776], [3.213, 0.86, 5.154], [6.092, 4.817, 8.643], [5.283, 8.068, 1.014], [8.428, 4.515, 2.065], [1.794, 5.789, 3.904], [5.794, 5.162, 5.786], [2.23, 8.231, 8.473], [3.508, 6.564, 10.354], [7.756, 0.597, 9.959], [0.165, 1.714, 4.588], [6.334, 4.009, 0.561], [0.139, 1.032, 2.044], [0.33, 7.527, 5.171], [10.013, 8.077, 7.566], [7.54, 8.198, 8.753], [5.314, 7.505, 7.642], [3.809, 9.333, 6.525], [9.366, 6.595, 9.661], [10.062, 4.214, 8.395], [4.917, 1.1, 3.165], [8.817, 3.157, 6.067], [1.569, 4.828, 9.921], [2.627, 6.622, 6.3], [4.263, 3.256, 4.568]], "Si": [[10.595, 8.737, 6.162], [0.425, 3.737, 9.601], [7.723, 9.767, 5.398], [5.175, 4.597, 4.424], [6.107, 0.827, 2.087], [8.8, 7.288, 8.318], [7.033, 3.699, 1.987], [0.746, 2.077, 3.091], [0.98, 0.995, 8.39], [5.593, 3.739, 9.705], [9.992, 4.384, 1.663], [3.009, 5.045, 0.035], [2.715, 10.472, 6.311], [1.367, 6.269, 5.381], [3.729, 7.845, 0.774], [6.166, 0.755, 9.778], [2.985, 5.977, 2.859], [3.703, 1.831, 3.977], [6.244, 8.891, 8.019], [9.996, 7.155, 0.47], [1.692, 8.963, 9.775]], "Ti": [[9.435, 1.438, 5.765], [9.444, 4.641, 6.799]]}}, "structure_relaxed_by_dft": {"cubic_cell_side_angstrom": 10.598, "positions_angstrom": {"Al": [[6.228, 5.845, 7.277], [3.463, 7.827, 7.24]], "La": [[9.195, 10.536, 0.864], [6.924, 7.781, 2.463]], "O": [[7.167, 2.091, 2.093], [2.367, 2.119, 3.09], [6.256, 4.302, 3.235], [4.318, 5.807, 3.701], [6.895, 9.645, 6.746], [2.851, 4.862, 1.666], [0.376, 5.169, 6.045], [0.598, 8.106, 0.017], [2.938, 9.138, 0.185], [10.455, 5.914, 1.39], [8.918, 8.087, 1.218], [2.926, 7.436, 2.208], [1.306, 9.704, 6.199], [0.863, 10.302, 9.41], [5.366, 0.772, 0.62], [8.124, 6.122, 7.299], [7.863, 0.804, 5.072], [1.151, 2.284, 9.336], [2.462, 0.841, 7.629], [10.353, 1.139, 7.41], [10.079, 3.519, 0.304], [7.39, 8.6, 4.463], [7.088, 10.159, 2.2], [5.775, 2.211, 9.135], [5.555, 10.028, 8.93], [9.421, 9.743, 5.705], [3.981, 3.954, 10.015], [0.211, 3.629, 2.807], [3.198, 0.842, 5.138], [6.039, 4.802, 8.608], [5.242, 8.077, 1.091], [8.406, 4.494, 2.032], [1.725, 5.781, 3.905], [5.825, 5.172, 5.737], [2.27, 8.196, 8.45], [3.501, 6.563, 10.399], [7.718, 0.589, 9.942], [0.171, 1.706, 4.586], [6.314, 4.015, 0.524], [0.11, 1.068, 2.04], [0.343, 7.561, 5.198], [9.979, 8.078, 7.579], [7.528, 8.214, 8.773], [5.34, 7.502, 7.609], [3.861, 9.353, 6.525], [9.329, 6.571, 9.657], [10.08, 4.111, 8.404], [4.908, 1.106, 3.151], [8.869, 3.196, 6.049], [1.557, 4.83, 9.911], [2.677, 6.63, 6.247], [4.255, 3.246, 4.579]], "Si": [[0.008, 8.763, 6.209], [0.453, 3.691, 9.626], [7.776, 9.808, 5.405], [5.155, 4.587, 4.397], [6.094, 0.824, 2.068], [8.77, 7.29, 8.327], [7.003, 3.689, 1.947], [0.736, 2.094, 3.083], [1.043, 0.987, 8.388], [5.556, 3.725, 9.688], [9.976, 4.383, 1.666], [2.99, 5.045, 0.049], [2.751, 10.482, 6.343], [1.365, 6.295, 5.388], [3.702, 7.851, 0.82], [6.131, 0.743, 9.775], [2.932, 5.961, 2.868], [3.697, 1.828, 3.971], [6.251, 8.905, 8.005], [9.98, 7.148, 0.45], [1.711, 8.922, 9.744]], "Ti": [[9.482, 1.449, 5.786], [9.473, 4.639, 6.84]]}}, "run_times": ["a learned potential's quench at 7 K/ps in LAMMPS, 4 melts to a run, 4 runs (400 atoms): 2,327 to 3,597 s each on 4 vCPUs (AMD EPYC).", "a learned potential's quench of 6 small cells in LAMMPS (79 atoms): 235 s on 4 vCPUs (AMD EPYC).", "r²SCAN relaxation, 6 runs (79 to 81 atoms): 39 to 196 s each on 16 vCPUs (AMD EPYC, Intel Xeon).", "r²SCAN single point, 6 runs (79 to 81 atoms): 7 to 14 s each on 16 vCPUs (AMD EPYC, Intel Xeon).", "HSE06 single point, 6 runs (79 to 81 atoms): 17 to 34 s each on 16 vCPUs (Intel Xeon)."]}